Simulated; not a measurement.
{"property": "nucleation of a metal on a surface: a small cluster, flat against heaped", "metal": "Fe", "atoms": 5, "substrate": "bare β-Si₃N₄(0001)", "series": ["Fe clusters on bare β-Si₃N₄(0001), by the number of atoms", "Clusters of 5 atoms on bare β-Si₃N₄(0001), by the metal", "Clusters of 5 Fe atoms, by the substrate"], "slab": "The slab was cut from the bulk crystal, with five atomic planes. Its lowest layers are held at the bulk's places, and their cut bonds are capped with H. Its top was annealed with the learned potential PET-MAD-S 1.6, and r²SCAN+rVV10 then chose among several forms. Its cell has 123 atoms. This is the cleaved face, whose threefold Si and twofold N atoms have states in the gap. The crystal's own narrow channels run straight through the slab, to its held back. So a structure in which the slab's atoms have moved far can count some of that gain as binding.", "method": "Plane-wave PAW DFT, with a dipole correction, a 2×2 k-mesh and 0.03 eV of Gaussian smearing, from which the energies are extrapolated to none. r²SCAN+rVV10 (cutoff 510 eV) chose the structures. PBEsol (510 eV) and rev-vdW-DF2 (510 eV) relaxed those again wherever they give a value, with no wider search. All are on r²SCAN+rVV10's lattice. In the DFT code each final energy had a search for lower electronic states with collinear spins, which doesn't try every magnetic order. There is no spin–orbit, zero-point or thermal term, and no vibrations were calculated. The free atom is in each method's lowest state, which needn't be the real atom's.", "search": "The learned potentials PET-MAD-S v1.6.0 and PET-OMat-S v1.0.0 (with D3) and a third one relaxed 490 random, grown and altered starts, and any that split or came within 4.3 Å of its periodic image was dropped. r²SCAN+rVV10 at 450 eV on a 1×1 k-mesh shifted off Γ began to relax 20 of their low structures, and went on with 7, of which 3 had the full settings. A potential also chose some of the relaxations' steps, but every structure here ends on DFT's own forces (at most 0.06 eV/Å, or 0.08 in the other relaxed methods).", "definitions": "A cluster is heaped if an atom sits on top of others, or stands over 1.2 Å above one and clearly further from the slab, so an upright one counts. Any other is called flat, and can be tilted, puckered or even three-dimensional. Either may be a saddle. One under which a bond of the slab has parted counts apart, as reacted. Reactions, alloying and defects weren't searched for. But for their difference, the energies are of the lower of flat and heaped, and a positive binding is a gain.", "known_errors": "This method missed our own marks against measurements. In r²SCAN+rVV10, dimers' binding on metals had a median error of 47% (0.09 eV; always guessing the measured median gives 34%), too strong in 6 of 14, with the right sign in 10 of 11 changes over 0.1 eV. Lone atoms' binding, nearly all on metals, had a median error of 26% (0.53 eV; always guessing the measured median gives 15%), too strong in 21 of 26, with the right sign in 48 of 62 changes over 0.1 eV. Whether the flat cluster of six is the lower gave the observed wetting in 50 of 59 pairs, and wrongly said 'wets' in 9 and 'does not wet' in 0, while guessing that metals alone are wetted gets 50. No nitride, silica or passivated face was among these. A search of twice the effort from another seed, on 25 random pairs of this sort, ended over 0.1 eV lower for 8 of 129 structures and as much higher for 1 (by at most 1.2 eV, or 11% of that one's binding against free atoms). It found 6 forms that the first hadn't, and missed 3. With a denser mesh (and a metal one layer thicker) or a wider sheet, the binding per atom of 12 clusters of four against free atoms moved by at most 0.09 eV (2%). Heaped less flat moved by at most 0.11 eV (10% of its mean size), but for one case whose new search missed the lowest heap, by 2.0 eV.", "doubts": ["Some of these results are doubtful; see the notes after them."], "energies_eV": {"heaped less flat, for the whole cluster (positive if flat is lower)": {"r²SCAN+rVV10": 0.2, "PBEsol": 0.04, "rev-vdW-DF2": 0.06}, "binding per atom, against lone adatoms": {"r²SCAN+rVV10": -0.42, "PBEsol": -0.2, "rev-vdW-DF2": -0.18}, "binding of the last atom, against a lone adatom": {"r²SCAN+rVV10": -1.43, "PBEsol": -1.11, "rev-vdW-DF2": -0.94}, "energy per atom over the bulk metal": {"r²SCAN+rVV10": 0.47, "PBEsol": 0.71, "rev-vdW-DF2": 0.61}, "binding per atom, against free atoms": {"r²SCAN+rVV10": 4.41, "PBEsol": 4.95, "rev-vdW-DF2": 4.43}, "binding against two clusters, of 3 and 2 atoms": {"r²SCAN+rVV10": -1.11, "PBEsol": -0.84, "rev-vdW-DF2": -0.8}}, "agreement_on_the_sign": {"heaped less flat, for the whole cluster (positive if flat is lower)": "too close to tell, as a value is within 0.05 eV of zero", "binding per atom, against lone adatoms": "all 3 methods agree"}, "structures_in_r²SCAN+rVV10": {"surface_cell_ang": [[13.16, 0.0], [-6.58, 11.4]], "flat": {"shape": "planar", "raised_atoms": 0, "distances_between_neighbours_ang": [2.36, 2.37, 2.44, 2.54, 2.57, 2.88], "each_atom's_nearest_in_the_slab_ang": ["N 2.00", "N 1.96", "N 1.91", "N 1.90", "N 2.03, N 2.14, N 2.30"], "heights_over_the_clean_slab's_highest_atom_but_H_ang": [1.09, 1.08, 1.04, 1.12, 0.44], "largest_move_of_a_slab_atom_but_H_ang": 0.47, "bader_charge_e": 2.55, "atoms'_Hirshfeld_moments_muB": [3.0, 2.9, 3.4, 3.4, 3.0], "moment_of_the_cell_muB": 16.0, "highest_filled_and_lowest_empty_level_on_the_mesh_from_the_vacuum_eV": [-4.54, -3.71], "binding_within_the_cluster_lifted_off_and_frozen_eV": 7.36, "binding_of_that_frozen_cluster_to_the_slab_eV": 14.7, "distance_to_its_periodic_image_ang": 8.3, "atoms_from_its_middle_ang": ["Fe 1.95 1.23 0.14", "Fe -0.02 -0.09 0.12", "Fe -2.28 -1.25 0.08", "Fe -2.29 1.11 0.17", "Fe 2.64 -1.01 -0.51"], "nearest_slab_atoms_ang": ["N -1.80 2.32 -1.21", "N -3.64 -1.48 -1.24", "N 0.78 -1.18 -1.29", "N 2.99 2.35 -1.16", "N 4.64 -1.40 -1.17", "N 2.81 -0.05 -2.59", "Si -0.13 2.00 -1.10", "Si -0.48 -2.39 -1.13", "Si -4.15 0.13 -1.12", "Si 3.82 -1.50 -2.70", "Si 2.31 -3.68 -1.22", "Si 1.07 -0.24 -2.70", "N 2.75 -2.82 -2.72", "Si 2.19 3.77 -1.43", "Si -3.13 -2.30 -2.63", "N 0.56 3.72 -0.95", "Si -2.79 2.39 -2.61", "N -1.39 -2.43 -2.65", "N 0.37 1.33 -2.68", "Si 3.51 1.55 -2.61", "N -3.83 0.98 -2.64"]}, "heaped": {"shape": "three-dimensional", "raised_atoms": 4, "distances_between_neighbours_ang": [2.38, 2.38, 2.38, 2.49, 2.5, 2.5, 2.5, 2.5, 2.51], "each_atom's_nearest_in_the_slab_ang": ["N 2.41, N 2.43, N 2.43, N 2.46, N 2.47, N 2.48", "N 1.94", "N 1.94", "N 1.94", "Si 4.07"], "heights_over_the_clean_slab's_highest_atom_but_H_ang": [-0.9, 1.15, 1.15, 1.15, 3.04], "largest_move_of_a_slab_atom_but_H_ang": 0.47, "bader_charge_e": 2.24, "atoms'_Hirshfeld_moments_muB": [3.2, 3.0, 3.0, 3.0, 3.4], "moment_of_the_cell_muB": 16.0, "highest_filled_and_lowest_empty_level_on_the_mesh_from_the_vacuum_eV": [-4.58, -3.46], "binding_within_the_cluster_lifted_off_and_frozen_eV": 10.59, "binding_of_that_frozen_cluster_to_the_slab_eV": 11.26, "distance_to_its_periodic_image_ang": 11.0, "atoms_from_its_middle_ang": ["Fe 0.00 0.01 -2.02", "Fe -0.79 1.21 0.03", "Fe -0.66 -1.28 0.03", "Fe 1.44 0.07 0.03", "Fe 0.00 0.00 1.93"], "nearest_slab_atoms_ang": ["N 2.14 -0.99 -1.43", "N -1.92 -1.35 -1.43", "N -0.21 2.34 -1.43", "Si 1.48 2.10 -1.22", "Si -2.56 0.23 -1.22", "Si 1.09 -2.34 -1.23", "N 1.91 1.34 -2.82", "N -2.12 0.99 -2.82", "N 0.21 -2.33 -2.82", "Si -1.19 2.48 -2.82", "Si 2.74 -0.21 -2.82", "Si -1.55 -2.27 -2.81", "N -0.22 2.40 -4.28", "N -1.96 -1.39 -4.28", "N 2.19 -1.01 -4.28"]}}, "lone_adatom": {"binding_against_the_free_atom_eV": {"r²SCAN+rVV10": 4.83, "PBEsol": 5.15, "rev-vdW-DF2": 4.61}, "in_r²SCAN+rVV10": {"each_atom's_nearest_in_the_slab_ang": ["N 1.98, N 2.09"], "heights_over_the_clean_slab's_highest_atom_but_H_ang": [0.1], "largest_move_of_a_slab_atom_but_H_ang": 0.39, "bader_charge_e": 0.99, "atoms'_Hirshfeld_moments_muB": [3.1], "moment_of_the_cell_muB": 2.0, "highest_filled_and_lowest_empty_level_on_the_mesh_from_the_vacuum_eV": [-5.18, -3.67]}}, "free_atom's_unpaired_electrons": {"r²SCAN+rVV10": 4.0, "PBEsol": 4.0, "rev-vdW-DF2": 4.0, "HSE06+D3(BJ)": 4.0}, "bulk_metal_cohesive_energy_eV": {"r²SCAN+rVV10": 4.88, "PBEsol": 5.66, "rev-vdW-DF2": 5.03}, "clean_slab_in_r²SCAN+rVV10": {"band_edges_from_the_vacuum_on_a_3x3_mesh_through_Gamma_eV": [-6.19, -3.34]}, "other_runs": "Those of the lone adatom, the clean slab and the other references are in this pair's record of two atoms, and each smaller cluster's in its own.", "notes_on_the_results": {"doubts": ["An atom of the heaped cluster of 4 lies 0.9 Å below the slab's highest atom but H, and so in the surface or a hollow of it.", "An atom of the heaped cluster lies 0.9 Å below the slab's highest atom but H, and so in the surface or a hollow of it.", "The program questioned the state or energy of the heaped cluster of 4 in HSE06+D3(BJ) (dispersion_reference_change)."]}, "run_times": ["relaxations with a learned potential, and not DFT, 5 runs (128 atoms): 1 to 30 s each on one shared H100.", "search for a cluster's structures on the learned potential PET-MAD-S v1.6.0 (128 atoms): 991 s on 8 vCPUs (Intel Xeon).", "search for a cluster's structures on the learned potential PET-OMat-S v1.0.0 (128 atoms): 502 s on 8 vCPUs (Intel Xeon).", "r²SCAN+rVV10 points of a first look at a cluster, in the DFT code, 8 runs (128 atoms): 12 to 21 s each on one H100.", "r²SCAN+rVV10 points of a first look at a cluster (first steps chosen on PET-MAD-S v1.6.0, corrected to them), in the DFT code, 9 runs (128 atoms): 20 to 37 s each on one H100.", "r²SCAN+rVV10 points of a first look at a cluster (first steps chosen on PET-OMat-S v1.0.0, corrected to them), in the DFT code, 3 runs (128 atoms): 19 to 22 s each on one H100.", "r²SCAN+rVV10 points that relax a cluster (first steps chosen on PET-MAD-S v1.6.0, corrected to them), in the DFT code, 5 runs (128 atoms): 29 to 43 s each on one H100.", "r²SCAN+rVV10 points that relax a cluster (first steps chosen on PET-OMat-S v1.0.0, corrected to them), in the DFT code (128 atoms): 29 s on one H100.", "r²SCAN+rVV10 points that relax a cluster, in the DFT code (128 atoms): 18 s on one H100.", "r²SCAN+rVV10 points that relax a cluster, with the search for lower states (first steps chosen on PET-OMat-S v1.0.0, corrected to them), in the DFT code (128 atoms): 65 s on one H100.", "r²SCAN+rVV10 points that relax a cluster, with the search for lower states (first steps chosen on PET-MAD-S v1.6.0, corrected to them), in the DFT code, 2 runs (128 atoms): 67 to 77 s each on one H100.", "PBEsol points that relax a cluster, with the search for lower states (first steps chosen on PET-OMat-S v1.0.0, corrected to them), in the DFT code (128 atoms): 49 s on one H100.", "rev-vdW-DF2 points that relax a cluster, with the search for lower states (first steps chosen on PET-OMat-S v1.0.0, corrected to them), in the DFT code (128 atoms): 72 s on one H100.", "r²SCAN+rVV10 single points of a cluster lifted off its slab, with the search for lower states, in the DFT code, 2 runs (5 atoms): 23 to 37 s each on one H100.", "PBEsol points that relax a cluster, with the search for lower states (first steps chosen on PET-MAD-S v1.6.0, corrected to them), in the DFT code (128 atoms): 66 s on one H100.", "rev-vdW-DF2 points that relax a cluster, with the search for lower states (first steps chosen on PET-MAD-S v1.6.0, corrected to them), in the DFT code (128 atoms): 66 s on one H100."]}